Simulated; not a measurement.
{"property": "nucleation of a metal on a surface: a small cluster, flat against heaped", "metal": "Nb", "atoms": 4, "substrate": "bare TiC(100)", "series": ["Nb clusters on bare TiC(100), by the number of atoms", "Clusters of 4 atoms on bare TiC(100), by the metal", "Clusters of 4 Nb atoms, by the substrate"], "slab": "The slab was cut from the bulk crystal, with 4 atomic layers. The lowest 2 are held at the bulk's places. Its cell has 104 atoms. ", "method": "Plane-wave PAW DFT, with a dipole correction, a 3×3 k-mesh and 0.15 eV of Gaussian smearing, from which the energies are extrapolated to none. r²SCAN+rVV10 (cutoff 450 eV) chose the structures. RPBE (420 eV) and PBEsol (420 eV) relaxed those again wherever they give a value, with no wider search. All are on r²SCAN+rVV10's lattice. In the DFT code each final energy had a search for lower electronic states with collinear spins, which doesn't try every magnetic order. There is no spin–orbit, zero-point or thermal term, and no vibrations were calculated. The free atom is in each method's lowest state, which needn't be the real atom's.", "search": "The learned potentials PET-MAD-S v1.6.0 and PET-OMat-S v1.0.0 (with D3) and a third one relaxed 450 random, grown and altered starts, and any that split or came within 4.3 Å of its periodic image was dropped. r²SCAN+rVV10 at 450 eV on a 2×2 k-mesh shifted off Γ began to relax 18 of their low structures, and went on with 6, of which 5 had the full settings. A potential also chose some of the relaxations' steps, but every structure here ends on DFT's own forces (at most 0.06 eV/Å, or 0.08 in the other relaxed methods).", "definitions": "A cluster is heaped if an atom sits on top of others, or stands over 1.2 Å above one and clearly further from the slab, so an upright one counts. Any other is called flat, and can be tilted, puckered or even three-dimensional. Either may be a saddle. One under which a bond of the slab has parted counts apart, as reacted. Reactions, alloying and defects weren't searched for. But for their difference, the energies are of the lower of flat and heaped, and a positive binding is a gain.", "known_errors": "This method missed our own marks against measurements. In r²SCAN+rVV10, dimers' binding on metals had a median error of 47% (0.09 eV; always guessing the measured median gives 34%), too strong in 6 of 14, with the right sign in 10 of 11 changes over 0.1 eV. Lone atoms' binding, nearly all on metals, had a median error of 26% (0.53 eV; always guessing the measured median gives 15%), too strong in 21 of 26, with the right sign in 48 of 62 changes over 0.1 eV. Whether the flat cluster of six is the lower gave the observed wetting in 50 of 59 pairs, and wrongly said 'wets' in 9 and 'does not wet' in 0, while guessing that metals alone are wetted gets 50. No nitride, silica or passivated face was among these. A search of twice the effort from another seed, on 25 random pairs of this sort, ended over 0.1 eV lower for 8 of 129 structures and as much higher for 1 (by at most 1.2 eV, or 11% of that one's binding against free atoms). It found 6 forms that the first hadn't, and missed 3. With a denser mesh (and a metal one layer thicker) or a wider sheet, the binding per atom of 12 clusters of four against free atoms moved by at most 0.09 eV (2%). Heaped less flat moved by at most 0.11 eV (10% of its mean size), but for one case whose new search missed the lowest heap, by 2.0 eV.", "doubts": ["Some of these results are doubtful; see the notes after them."], "energies_eV": {"heaped less flat, for the whole cluster (positive if flat is lower)": {"r²SCAN+rVV10": 2.81, "PBEsol": 2.87}, "binding per atom, against lone adatoms": {"r²SCAN+rVV10": 1.01, "RPBE": 0.96, "PBEsol": 1.09}, "binding of the last atom, against a lone adatom": {"r²SCAN+rVV10": 1.87, "RPBE": 1.49, "PBEsol": 1.78}, "energy per atom over the bulk metal": {"r²SCAN+rVV10": 1.21, "RPBE": 1.15, "PBEsol": 1.19}, "binding per atom, against free atoms": {"r²SCAN+rVV10": 5.55, "RPBE": 5.23, "PBEsol": 6.52}, "binding against two clusters, of 2 and 2 atoms": {"r²SCAN+rVV10": 2.52, "RPBE": 2.09, "PBEsol": 2.43}}, "agreement_on_the_sign": {"heaped less flat, for the whole cluster (positive if flat is lower)": "all 2 methods agree", "binding per atom, against lone adatoms": "all 3 methods agree"}, "changes_of_form": ["In RPBE the heaped cluster reacted with the surface.", "Of the heaped structures that r²SCAN+rVV10 followed, 6 reacted with the surface and 1 became flat. So the one that is given may be barely stable, or a saddle."], "reacted_over_the_lowest_intact_in_r²SCAN+rVV10_eV": 2.31, "structures_in_r²SCAN+rVV10": {"surface_cell_ang": [[11.02, 0.0], [0.0, 11.02]], "flat": {"shape": "planar", "raised_atoms": 0, "distances_between_neighbours_ang": [2.54, 2.54, 2.59, 2.59, 3.02], "each_atom's_nearest_in_the_slab_ang": ["C 2.12", "C 2.12", "C 2.01", "C 2.01"], "heights_over_the_clean_slab's_highest_atom_but_H_ang": [2.14, 2.14, 2.0, 2.0], "largest_move_of_a_slab_atom_but_H_ang": 0.12, "bader_charge_e": 1.29, "atoms'_Hirshfeld_moments_muB": [0.0, 0.0, -0.3, 0.3], "moment_of_the_cell_muB": 0.0, "work_function_eV": 3.37, "binding_within_the_cluster_lifted_off_and_frozen_eV": 10.12, "binding_of_that_frozen_cluster_to_the_slab_eV": 12.1, "distance_to_its_periodic_image_ang": 7.0, "atoms_from_its_middle_ang": ["Nb 0.28 -1.48 0.07", "Nb -0.28 1.48 0.07", "Nb -2.03 -0.43 -0.07", "Nb 2.03 0.43 -0.07"], "nearest_slab_atoms_ang": ["C 2.15 0.43 -2.08", "C -2.15 -0.43 -2.08", "C -0.42 2.12 -1.95", "C 0.42 -2.12 -1.95", "Ti 0.00 0.00 -2.27", "Ti -1.73 -2.61 -2.14", "Ti 1.73 2.61 -2.14", "Ti 2.59 -1.74 -2.14", "Ti -2.59 1.74 -2.14", "Ti 4.29 0.86 -2.20", "Ti -4.29 -0.87 -2.20"]}, "heaped": {"shape": "three-dimensional", "raised_atoms": 1, "distances_between_neighbours_ang": [2.37, 2.63, 2.68, 2.69, 2.86, 2.98], "each_atom's_nearest_in_the_slab_ang": ["C 2.06", "C 2.06, C 2.35", "C 2.07", "C 3.42"], "heights_over_the_clean_slab's_highest_atom_but_H_ang": [2.16, 2.1, 2.07, 4.08], "largest_move_of_a_slab_atom_but_H_ang": 0.71, "bader_charge_e": 1.82, "atoms'_Hirshfeld_moments_muB": [-0.2, 0.1, 0.2, 0.8], "moment_of_the_cell_muB": 0.9, "work_function_eV": 3.49, "binding_within_the_cluster_lifted_off_and_frozen_eV": 10.86, "binding_of_that_frozen_cluster_to_the_slab_eV": 8.55, "distance_to_its_periodic_image_ang": 8.4, "atoms_from_its_middle_ang": ["Nb -1.65 0.01 -0.44", "Nb 1.02 -1.31 -0.50", "Nb 0.90 1.32 -0.53", "Nb -0.26 -0.02 1.48"], "nearest_slab_atoms_ang": ["C -0.32 -0.61 -1.90", "C 1.29 1.94 -2.47", "C 2.13 -2.23 -2.36", "C -2.89 1.10 -2.43", "Ti 1.90 -0.14 -2.77", "Ti -2.61 -1.06 -2.75", "Ti -0.89 1.68 -2.71", "Ti -0.02 -2.81 -2.70"]}, "reacted": {"shape": "three-dimensional", "distances_between_neighbours_ang": [2.32, 2.34, 2.56, 2.87, 2.91, 3.22], "each_atom's_nearest_in_the_slab_ang": ["C 2.17", "C 2.13, C 2.22", "C 2.10, C 2.19", "C 3.72"], "heights_over_the_clean_slab's_highest_atom_but_H_ang": [2.15, 2.01, 2.01, 3.76], "slab_bonds_parted": {"C–Ti": 1}, "largest_move_of_a_slab_atom_but_H_ang": 1.0, "bader_charge_e": 1.75, "atoms'_Hirshfeld_moments_muB": [0.0, 0.0, 0.0, 0.0], "moment_of_the_cell_muB": 0.0, "work_function_eV": 3.68, "distance_to_its_periodic_image_ang": 8.1, "atoms_from_its_middle_ang": ["Nb 0.07 1.63 -0.34", "Nb -1.11 -1.35 -0.47", "Nb 1.63 -0.38 -0.47", "Nb -0.59 0.10 1.28"], "nearest_slab_atoms_ang": ["C 2.28 0.18 -2.38", "C 0.62 -2.00 -1.55", "C -0.30 1.92 -2.46", "C -1.96 -0.68 -2.41", "Ti -1.62 -2.84 -2.62", "Ti 0.10 -0.11 -2.69", "Ti 2.77 -1.99 -2.57", "Ti 1.89 2.36 -2.57", "Ti -2.45 1.48 -2.55", "Ti -0.73 4.03 -2.60"]}}, "lone_adatom": {"binding_against_the_free_atom_eV": {"r²SCAN+rVV10": 4.55, "RPBE": 4.27, "PBEsol": 5.43}, "in_r²SCAN+rVV10": {"each_atom's_nearest_in_the_slab_ang": ["C 2.01, C 2.01"], "heights_over_the_clean_slab's_highest_atom_but_H_ang": [1.73], "largest_move_of_a_slab_atom_but_H_ang": 0.34, "bader_charge_e": 0.84, "atoms'_Hirshfeld_moments_muB": [0.0], "moment_of_the_cell_muB": 0.0, "work_function_eV": 3.78}}, "free_atom's_unpaired_electrons": {"r²SCAN+rVV10": 5.0, "RPBE": 5.0, "PBEsol": 5.0}, "bulk_metal_cohesive_energy_eV": {"r²SCAN+rVV10": 6.76, "RPBE": 6.39, "PBEsol": 7.7}, "clean_slab_in_r²SCAN+rVV10": {"work_function_eV": 4.5}, "other_runs": "Those of the lone adatom, the clean slab and the other references are in this pair's record of two atoms, and each smaller cluster's in its own.", "notes_on_the_results": {"doubts": ["With 3 Nb a reacted structure lies lower in r²SCAN+rVV10, so the intact ones that the energies use are only metastable.", "The program questioned the state or energy of the free atom in PBEsol (fractionally_occupied_shell)."]}, "run_times": ["relaxations with a learned potential, and not DFT, 5 runs (108 atoms): 2 to 14 s each on one shared H100.", "search for a cluster's structures on the learned potential PET-MAD-S v1.6.0 (108 atoms): 453 s on 8 vCPUs (AMD EPYC).", "search for a cluster's structures on the learned potential PET-OMat-S v1.0.0 (108 atoms): 327 s on 8 vCPUs (AMD EPYC).", "r²SCAN+rVV10 points of a first look at a cluster, in the DFT code, 11 runs (108 atoms): 10 to 15 s each on one H100.", "r²SCAN+rVV10 points of a first look at a cluster (first steps chosen on PET-MAD-S v1.6.0, corrected to them), in the DFT code, 5 runs (108 atoms): 19 to 20 s each on one H100.", "r²SCAN+rVV10 points of a first look at a cluster (first steps chosen on PET-OMat-S v1.0.0, corrected to them), in the DFT code, 2 runs (108 atoms): 17 to 20 s each on one H100.", "r²SCAN+rVV10 points that relax a cluster, with the search for lower states (first steps chosen on PET-MAD-S v1.6.0, corrected to them), in the DFT code (108 atoms): 139 s on one H100.", "r²SCAN+rVV10 points that relax a cluster, with the search for lower states, in the DFT code, 6 runs (108 atoms): 46 to 166 s each on one H100.", "r²SCAN+rVV10 points that relax a cluster (first steps chosen on PET-MAD-S v1.6.0, corrected to them), in the DFT code (108 atoms): 57 s on one H100.", "RPBE points that relax a cluster, with the search for lower states (first steps chosen on PET-MAD-S v1.6.0, corrected to them), in the DFT code (108 atoms): 45 s on one H100.", "PBEsol points that relax a cluster, with the search for lower states (first steps chosen on PET-MAD-S v1.6.0, corrected to them), in the DFT code (108 atoms): 46 s on one H100.", "r²SCAN+rVV10 single points of a cluster lifted off its slab, with the search for lower states, in the DFT code, 2 runs (4 atoms): 16 to 19 s each on one H100.", "RPBE points that relax a cluster, with the search for lower states, in the DFT code (108 atoms): 91 s on one H100.", "PBEsol points that relax a cluster, with the search for lower states, in the DFT code (108 atoms): 82 s on one H100."]}